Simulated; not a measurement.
{"material": "Pm-3m Sr₃SnO(110) on Fm-3m SnF₃(110)", "family": "metals on semiconductors and insulators", "design": {"substrate": "SnF3", "film": "Sr3SnO", "fit": 1}, "method": "One abrupt interface between two stoichiometric slabs in vacuum, at 0 K, with the film strained to the substrate. Indices are on the axes of each space group's standard setting. Each crystal was relaxed beforehand in r²SCAN+rVV10 in VASP. The learned potential PET-MAD ranked its faces and endings, and with D3 chose the arrangement, and but for magnetic metals and some other magnets set the film's thinning and inner displacements and each slab's far face, which DFT holds as they are. r²SCAN+rVV10 in our DFT code (PAW, 480 eV, dipole correction) relaxed up to 6 Å on each side of the interface, and the same atoms of each slab alone, for up to three pairs of endings. The values are those of the pair with the highest work of separation less the cost of its two cuts, which is the potential's less what the bare slabs gain in DFT. Band edges are those of the unstrained bulk crystals in HSE06, plus any spin–orbit shift from r²SCAN in VASP, lined up by the atoms' potentials in each slab's middle, and followed to the interface along any field there.", "check_against_measurements": {"summary": "The barriers were compared with published measurements on 249 pairs, whatever face was measured and with a pair's two barriers related by its measured gap, and were 0.45 eV off for electrons and 0.53 for holes (root mean square), with the largest misses on wide gaps. Their differences between two substrates under one metal beat predicting none, though for electrons only narrowly without the gaps of over 5 eV, but those between two metals on one substrate didn't: they were 0.44 eV off against 0.38, though 70% of those measured at 0.2 eV or more had the right sign. The works were compared with those of 62 pairs, mostly from liquid drops on ceramics or glass and then raised by 28% (the median by which the solid metals' calculated surface energies exceed their liquids' measured surface tensions), and were 0.76 J/m² too high on average, most of all on nitrides, SiC and diamond, and their differences were worse than predicting none (1.04 against 0.54 J/m²). The dipole is unchecked. Where two metals' barriers were calculated to differ by 0.65 eV or more, the measured difference was typically a third of that, so a ranking of metals is the calculation's, and may not hold in real contacts. The 25 electron barriers that were calculated at 0.6 eV or less, with 1.5 eV or more for holes, were 0.5 eV too low on average. About a fifth of the library was added after this comparison: most of its magnets, ordered alloys and semimetals, every crystal of over 24 atoms, and those with Pr, Nd or a noble gas. Eleven electron barriers with those metals, seven of them Cr's, were then 0.77 eV off, or 0.43 without Cr on BN, which was 2.2 eV too low. Three more were stopped unfinished.", "properties": {"electron barrier": {"bar": "missed, with an error in a change of substrate of 0.63 eV, against a bar of 0.40 and 1.31 for predicting no change", "least_change_taken_as_resolved": "0.65 eV"}, "hole barrier": {"bar": "missed, with an error in a change of substrate of 0.80 eV, against a bar of 0.40 and 1.71 for predicting no change", "least_change_taken_as_resolved": "0.8 eV"}}, "failed": {"a barrier's change between two metals on one substrate": "an error of 0.44 eV, against a bar of 0.40 and 0.38 for predicting no change", "work of separation": "an error in a change of 1.04 J/m², against a bar of 0.45 and 0.54 for predicting no change"}}, "known_limit": "Against measurements of liquid metals on crystals with a gap, this method's works of separation did worse than predicting no change. They are those of ideal, clean faces, and can be many times the measured ones, above all on diamond, SiC and nitrides. Our DFT code often warns that a k-mesh, which is shifted off Γ, lacks the crystal's symmetry. For 107 bulk crystals with that warning, the HSE06 gaps were within 0.1 eV of VASP's. Its effect on the slabs is untested.", "warnings": ["Nothing tests how far the two crystals would react in time, or whether this interface could be grown. Other faces, endings or oxygen contents can give very different values."], "caution": "Some of these results are doubtful; see the notes after them.", "substrate": {"formula": "SnF3", "space_group": "Fm-3m", "lattice_lengths_A": [8.683, 8.683, 8.683], "face": "(110)", "cells_in_the_ending": 1, "outer_planes_before_relaxing": "F₂, Sn₂F₂ at 1.7 Å (the cut goes through a plane of F₄, and leaves it partly filled, with F₂)", "on_the_relaxed_bare_face": "each element's outermost atom lies at a depth of 0.0 Å for F and 1.0 Å for Sn", "hse06_gap_eV": 3.97, "r2scan_rvv10_gap_without_spin_orbit_coupling_eV": 3.2, "spin_orbit_coupling_included": true, "bare_ionisation_energy_eV": 8.08, "bare_electron_affinity_eV": 4.11}, "film": {"formula": "Sr3SnO", "space_group": "Pm-3m", "lattice_lengths_A": [5.131, 5.131, 5.131], "face": "(110)", "cells_in_the_ending": 1, "outer_planes_before_relaxing": "Sr, SrSnO at 1.8 Å (the cut goes through a plane of Sr₂, and leaves it partly filled, with Sr)", "on_the_relaxed_bare_face": "each element's outermost atom lies at a depth of 0.0 Å for Sr, 1.4 Å for O and 1.6 Å for Sn", "note": "The lattice lengths are the unstrained crystal's, and the bare levels the strained film's.", "bare_work_function_eV": 1.93}, "fit": "3 cells of Sr₃SnO(110) on 2 of SnF₃(110), with [1-11] along [001], in 106.6 Å² and 156 atoms; the film is strained by −2.3% and −2.3% in the plane and +1.3% along its normal", "values": {"electron_barrier_eV": 0.44, "hole_barrier_eV": 3.53, "work_of_separation_J_per_m2": 2.14, "shortest_distance_across_A": 2.32, "interface_dipole_eV": -2.62}, "standard_errors": {}, "definitions": {"electron_barrier_eV": "The substrate's conduction edge less the Fermi level.", "hole_barrier_eV": "The Fermi level less the substrate's valence edge.", "work_of_separation_J_per_m2": "The energy to part the interface into two relaxed slabs, with the film still strained.", "shortest_distance_across_A": "The shortest distance between an atom of the substrate and one of the film.", "interface_dipole_eV": "How far joining raises the film's levels against the substrate's, from where a common vacuum level puts them."}, "search": ["the learned potential PET-MAD, with D3's dispersion, relaxed 32 placings, and has a work of separation of 2.05 J/m² for this one", "SnF₃ ends, before relaxing and in one cell of its face, in F₂, Sn₂F₂ at 1.7 Å (the cut goes through a plane of F₄, and leaves it partly filled, with F₂)", "Sr₃SnO ends, before relaxing and in one cell of its face, in Sr, SrSnO at 1.8 Å (the cut goes through a plane of Sr₂, and leaves it partly filled, with Sr)"], "other_endings": [], "bonding": "shortest distance across 2.32 Å (Sr–F, the film's atom first); contacts within 1.17 times their covalent radii and 0.7 Å of both atoms' shortest: Sr–F 17.8 per nm² at 2.32–2.79 Å, Sn–Sn 0.9 per nm² at 2.81 Å", "structure": {"cell_A": [[0.0, 8.683, 0.0], [-12.279, 0.0, 0.0], [0.0, 0.0, 46.08]], "symbols": "F F Sn Sn F F F F F F Sn Sn F F F F F F Sn Sn F F F F F F Sn Sn F F F F F F Sn Sn F F F F F F Sn Sn F F F F F F Sn Sn F F F F F F Sn Sn F F F F F F Sn Sn F F F F F F Sn Sn F F F F F F Sn Sn F F F F F F Sn Sn F F F F Sr Sr Sn O Sr Sr Sr Sn O Sr Sr Sr Sn O Sr Sr Sr Sn O Sr Sr Sr Sn O Sr Sr Sr Sn O Sr Sr Sr Sn O Sr Sr Sr Sn O Sr Sr Sr Sn O Sr Sr Sr Sn O Sr Sr Sr Sn O Sr Sr Sr Sn O Sr", "substrate_atoms": 96, "positions_from_the_learned_potential_A": [[-4.55, 0.11, 6.91], [-1.6, 0.1, 6.89], [-3.07, 4.09, 7.81], [-3.07, 8.51, 8.07], [-3.05, 1.73, 8.7], [-3.07, 6.51, 7.93], [-1.42, 4.35, 8.99], [-4.32, 4.38, 9.41], [-1.59, 8.11, 9.55], [-4.53, 8.11, 9.56], [-6.14, 8.39, 10.79], [-12.25, 4.06, 10.76], [-0.0, 6.45, 11.02], [-12.27, 1.58, 10.27], [-4.74, 0.0, 12.18], [-1.4, 0.0, 12.18], [-4.47, 4.34, 12.44], [-1.67, 4.34, 12.44], [-3.07, 4.34, 13.84], [-3.07, 0.0, 13.84], [-3.07, 2.36, 13.84], [-3.07, 6.32, 13.84], [-1.67, 4.34, 15.25], [-4.47, 4.34, 15.25], [-1.4, 0.0, 15.51], [-4.74, 0.0, 15.51], [-6.14, 0.0, 16.91], [-6.14, 4.34, 16.91], [-6.14, 6.7, 16.91], [-6.14, 1.98, 16.91], [-4.74, 0.0, 18.32], [-1.4, 0.0, 18.32], [-4.47, 4.34, 18.58], [-1.67, 4.34, 18.58], [-3.08, 4.47, 19.95], [-3.18, 0.03, 19.89], [-3.07, 2.54, 20.29], [-3.08, 6.46, 19.73], [-1.87, 4.73, 21.49], [-4.68, 4.65, 21.23], [-10.78, 0.79, 21.46], [-4.85, 8.23, 21.23], [-4.86, 0.02, 23.29], [-6.16, 3.92, 22.55], [-4.38, 6.62, 23.46], [-5.56, 2.07, 22.11], [-4.25, 3.78, 24.09], [-1.28, 7.1, 23.72], [-10.69, 0.11, 6.91], [-7.74, 0.1, 6.89], [-9.21, 4.09, 7.81], [-9.21, 8.51, 8.07], [-9.19, 1.73, 8.7], [-9.21, 6.51, 7.93], [-7.56, 4.35, 8.99], [-10.46, 4.38, 9.41], [-7.73, 8.11, 9.55], [-10.67, 8.11, 9.56], [-12.28, 8.39, 10.79], [-6.11, 4.06, 10.76], [-6.14, 6.45, 11.02], [-6.13, 1.58, 10.27], [-10.88, 0.0, 12.18], [-7.54, 0.0, 12.18], [-10.61, 4.34, 12.44], [-7.81, 4.34, 12.44], [-9.21, 4.34, 13.84], [-9.21, 0.0, 13.84], [-9.21, 2.36, 13.84], [-9.21, 6.32, 13.84], [-7.81, 4.34, 15.25], [-10.61, 4.34, 15.25], [-7.54, 0.0, 15.51], [-10.88, 0.0, 15.51], [0.0, 0.0, 16.91], [0.0, 4.34, 16.91], [0.0, 6.7, 16.91], [0.0, 1.98, 16.91], [-10.88, 0.0, 18.32], [-7.54, 0.0, 18.32], [-10.61, 4.34, 18.58], [-7.81, 4.34, 18.58], [-9.21, 4.02, 19.92], [-9.3, 0.0, 19.89], [-9.3, 2.08, 19.32], [-9.15, 5.86, 20.51], [-7.68, 3.37, 21.06], [-10.49, 3.63, 21.39], [-6.87, 8.32, 23.13], [-9.31, 2.02, 23.36], [-11.36, 2.15, 23.12], [-11.76, 7.02, 22.36], [-11.46, 8.64, 23.87], [-11.81, 5.17, 23.59], [-9.8, 6.82, 23.25], [-7.81, 6.47, 25.22], [-7.47, 2.52, 39.19], [-6.8, 7.8, 37.94], [-4.7, 2.08, 37.61], [-8.62, 0.89, 37.78], [-5.72, 4.98, 36.08], [-7.8, 2.05, 35.75], [-4.63, 2.18, 34.05], [-6.73, 7.9, 34.05], [-6.7, 3.6, 34.05], [-7.72, 2.15, 32.22], [-5.68, 5.05, 32.22], [-6.73, 8.02, 30.44], [-4.7, 2.08, 30.24], [-8.81, 0.69, 30.49], [-5.65, 5.06, 28.7], [-7.79, 2.63, 27.98], [-4.34, 2.22, 26.17], [-6.46, 8.39, 27.18], [-6.17, 3.78, 26.76], [-5.57, 5.58, 25.34], [-11.56, 5.41, 39.19], [-10.9, 2.01, 37.94], [-8.8, 4.98, 37.61], [-0.43, 3.78, 37.78], [-9.81, 7.88, 36.08], [-11.89, 4.94, 35.75], [-8.73, 5.08, 34.05], [-10.82, 2.12, 34.05], [-10.8, 6.49, 34.05], [-11.82, 5.05, 32.22], [-9.77, 7.94, 32.22], [-10.74, 2.2, 30.33], [-8.74, 5.07, 30.47], [-0.53, 3.6, 30.47], [-9.74, 7.99, 28.37], [-11.72, 5.24, 28.39], [-9.91, 5.24, 25.17], [-10.93, 2.31, 26.51], [-10.88, 6.74, 26.67], [-8.79, 8.64, 24.54], [-3.37, 8.31, 39.19], [-2.71, 4.91, 37.94], [-0.61, 7.87, 37.61], [-4.53, 6.68, 37.78], [-1.63, 2.09, 36.08], [-3.71, 7.83, 35.75], [-0.54, 7.97, 34.05], [-2.63, 5.01, 34.05], [-2.61, 0.7, 34.05], [-3.63, 7.94, 32.22], [-1.58, 2.15, 32.22], [-2.54, 5.06, 30.44], [-0.52, 7.97, 30.45], [-4.63, 6.48, 30.51], [-1.48, 2.16, 28.44], [-3.44, 7.99, 28.46], [-0.65, 8.07, 25.96], [-2.53, 5.12, 27.12], [-2.48, 0.75, 26.87], [-1.95, 4.79, 23.9]], "relaxed_positions_A": [[-4.55, 0.11, 6.91], [-1.6, 0.1, 6.89], [-3.07, 4.09, 7.81], [-3.07, 8.51, 8.07], [-3.05, 1.73, 8.7], [-3.07, 6.51, 7.93], [-1.42, 4.35, 8.99], [-4.32, 4.38, 9.41], [-1.59, 8.11, 9.55], [-4.53, 8.11, 9.56], [-6.14, 8.39, 10.79], [-12.25, 4.06, 10.76], [-0.0, 6.45, 11.02], [-12.27, 1.58, 10.27], [-4.74, 0.0, 12.18], [-1.4, 0.0, 12.18], [-4.47, 4.34, 12.44], [-1.67, 4.34, 12.44], [-3.07, 4.34, 13.84], [-3.07, 0.0, 13.84], [-3.07, 2.36, 13.84], [-3.07, 6.32, 13.84], [-1.67, 4.34, 15.25], [-4.47, 4.34, 15.25], [-1.4, 0.0, 15.51], [-4.74, 0.0, 15.51], [-6.14, 0.0, 16.91], [-6.14, 4.34, 16.91], [-6.14, 6.7, 16.91], [-6.14, 1.98, 16.91], [-4.74, 0.0, 18.32], [-1.4, 0.0, 18.32], [-4.47, 4.34, 18.58], [-1.67, 4.34, 18.58], [-3.09, 4.4, 19.94], [-3.22, -0.04, 19.99], [-3.16, 2.46, 20.14], [-3.14, 6.39, 19.77], [-1.88, 4.61, 21.47], [-4.59, 4.52, 21.34], [-11.06, 0.21, 21.18], [-4.72, 8.07, 21.37], [-4.85, -0.06, 23.5], [-6.16, 3.75, 22.62], [-4.58, 6.49, 23.62], [-5.62, 1.93, 22.09], [-4.37, 3.66, 24.11], [-1.82, 7.54, 23.69], [-10.69, 0.11, 6.91], [-7.74, 0.1, 6.89], [-9.21, 4.09, 7.81], [-9.21, 8.51, 8.07], [-9.19, 1.73, 8.7], [-9.21, 6.51, 7.93], [-7.56, 4.35, 8.99], [-10.46, 4.38, 9.41], [-7.73, 8.11, 9.55], [-10.67, 8.11, 9.56], [-12.28, 8.39, 10.79], [-6.11, 4.06, 10.76], [-6.14, 6.45, 11.02], [-6.13, 1.58, 10.27], [-10.88, 0.0, 12.18], [-7.54, 0.0, 12.18], [-10.61, 4.34, 12.44], [-7.81, 4.34, 12.44], [-9.21, 4.34, 13.84], [-9.21, 0.0, 13.84], [-9.21, 2.36, 13.84], [-9.21, 6.32, 13.84], [-7.81, 4.34, 15.25], [-10.61, 4.34, 15.25], [-7.54, 0.0, 15.51], [-10.88, 0.0, 15.51], [0.0, 0.0, 16.91], [0.0, 4.34, 16.91], [0.0, 6.7, 16.91], [0.0, 1.98, 16.91], [-10.88, 0.0, 18.32], [-7.54, 0.0, 18.32], [-10.61, 4.34, 18.58], [-7.81, 4.34, 18.58], [-9.22, 4.18, 19.96], [-9.32, 0.07, 20.01], [-9.43, 2.21, 19.57], [-9.14, 6.13, 20.17], [-7.6, 3.6, 21.01], [-10.35, 4.07, 21.52], [-6.81, 8.21, 23.1], [-9.66, 1.71, 23.32], [-11.59, 2.19, 24.11], [-12.04, 7.16, 22.29], [-11.58, 8.49, 23.93], [-12.34, 5.66, 23.96], [-10.07, 6.76, 22.98], [-8.12, 6.14, 24.85], [-7.28, 2.65, 39.2], [-6.62, 7.93, 37.95], [-4.52, 2.21, 37.62], [-8.44, 1.02, 37.79], [-5.54, 5.11, 36.09], [-7.62, 2.18, 35.76], [-4.45, 2.31, 34.07], [-6.54, 8.03, 34.06], [-6.52, 3.73, 34.07], [-7.54, 2.28, 32.24], [-5.49, 5.18, 32.24], [-6.56, 8.14, 30.35], [-4.45, 2.27, 30.51], [-8.59, 0.84, 30.47], [-5.5, 5.09, 28.73], [-7.6, 2.5, 28.16], [-4.24, 2.26, 26.21], [-6.38, 8.35, 26.98], [-6.08, 3.73, 26.91], [-5.94, 5.5, 25.38], [-11.38, 5.54, 39.2], [-10.71, 2.14, 37.95], [-8.61, 5.11, 37.62], [-0.25, 3.91, 37.79], [-9.63, 8.01, 36.09], [-11.71, 5.07, 35.76], [-8.54, 5.21, 34.07], [-10.64, 2.25, 34.06], [-10.61, 6.62, 34.07], [-11.63, 5.18, 32.24], [-9.59, 8.07, 32.24], [-10.58, 2.27, 30.34], [-8.58, 5.18, 30.49], [-0.35, 3.72, 30.48], [-9.62, 7.97, 28.29], [-11.66, 5.27, 28.44], [-10.26, 5.25, 25.01], [-10.68, 2.23, 26.77], [-10.89, 6.74, 26.73], [-8.82, 8.45, 24.35], [-3.19, 8.44, 39.2], [-2.53, 5.04, 37.95], [-0.43, 8.0, 37.62], [-4.34, 6.81, 37.79], [-1.44, 2.22, 36.09], [-3.53, 7.96, 35.76], [-0.36, 8.1, 34.07], [-2.45, 5.14, 34.06], [-2.43, 0.83, 34.07], [-3.45, 8.07, 32.24], [-1.4, 2.28, 32.24], [-2.39, 5.17, 30.45], [-0.36, 8.07, 30.51], [-4.47, 6.62, 30.52], [-1.36, 2.2, 28.46], [-3.41, 8.06, 28.49], [-0.72, 7.98, 25.93], [-2.48, 5.11, 27.1], [-2.41, 0.79, 26.95], [-2.46, 5.24, 23.76]], "largest_force_eV_per_A": 0.049}, "notes_on_the_results": {"warnings": ["The slab of SnF₃ carries a field, by which its levels are put 0.26 eV lower at the interface than in its middle. The values are less sure for that.", "SnF₃'s bare levels, and so the dipole, are those of its partly filled plane, and may be far from a real surface's. So may the line-up, where the crystals hardly bond.", "Sr₃SnO has few states at its Fermi level, which its faces, strain or doping can therefore move, and it's calculated without spin–orbit coupling.", "The joined cell has rearranged, moving an atom of F in SnF₃ by 3.8 Å and an atom of Sr in Sr₃SnO by 3.3 Å, and another search could end elsewhere.", "The crystals have begun to react or mix, and the values include that. These atoms have lost at least half of their shortest bonds to their own crystal, and are bonded to the other: 1 Sn of SnF₃ (from F to Sn), 1 F of SnF₃ (from Sn to Sr) and 3 Sr of Sr₃SnO (from O to F).", "Alone, the slab of SnF₃ has rearranged, moving an atom of F by 3.2 Å. Its bare levels are that slab's, and the work is measured against it."]}, "run_times": ["structure search with the learned potential PET-MAD and D3 (156 atoms): 562 s on 16 vCPUs (AMD EPYC).", "r²SCAN+rVV10 potentials and edges of a bulk crystal in our DFT code (8 atoms): 5 s on 16 vCPUs (AMD EPYC).", "HSE06 band edges of a bulk crystal in our DFT code (8 atoms): 7 s on 16 vCPUs (AMD EPYC).", "r²SCAN+rVV10 relaxation of a slab in our DFT code, 2 runs (96 to 156 atoms): 171 to 1,192 s each on 16 vCPUs (Intel Xeon).", "r²SCAN+rVV10 single point of a slab in our DFT code (156 atoms): 919 s on 60 vCPUs (Intel Xeon).", "r²SCAN+rVV10 single point of a slab in our DFT code (96 atoms): 226 s on 16 vCPUs (Intel Xeon).", "r²SCAN+rVV10 relaxation of a slab in our DFT code (60 atoms): 352 s on 16 vCPUs (Intel Xeon).", "r²SCAN+rVV10 single point of a slab in our DFT code (60 atoms): 521 s on 16 vCPUs (Intel Xeon)."]}